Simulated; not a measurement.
{"material": "amorphous Si₆₉Al₃₁ oxynitride with 26% N", "family": "silicate, aluminate and oxynitride glasses", "design": {"Al": 31, "Mg": 0, "Sr": 0, "La": 0, "Y": 0, "Sc": 0, "Ta": 0, "Ti": 0, "nitrogen": 26}, "nominal_atomic_percent": {"Si": 26.21, "Al": 11.78, "O": 45.89, "N": 16.12}, "method": "One small cell of this glass, which a learned potential quenched from the melt. r²SCAN in the DFT code relaxed the atoms without spin, in a cell whose volume the potential had set, and HSE06 was run on the result. A gap lies between a cell's highest filled and lowest empty levels at Γ, so tail and defect states count. The formation energy is from the elements' crystals and O₂ and N₂ molecules, with no correction. The quench is many orders of magnitude faster than any real melt's, and the glass has no hydrogen or pores, so a deposited film may be denser or lighter. This composition may crystallise, unmix or lose nitrogen when it is really melted.", "check_against_measurements": "None of these values has been checked against measurements.", "atoms_in_the_cell": {"Al": 9, "N": 13, "O": 36, "Si": 21}, "shows_crystalline_order": false, "formation_energy_ev_per_atom": -2.42, "r2scan_gap_ev": 4.011, "hse06_gap_ev": 4.985, "relaxation": {"converged": true, "steps": 5, "energy_change_ev": -0.098, "largest_force_left_ev_per_angstrom": 0.04}, "structure_from_the_learned_potential": {"cubic_cell_side_angstrom": 10.017, "positions_angstrom": {"Al": [[1.454, 0.333, 0.364], [0.873, 7.681, 3.229], [2.168, 2.043, 7.524], [9.524, 1.689, 5.732], [0.295, 7.043, 6.088], [0.276, 3.878, 9.329], [4.798, 1.55, 4.23], [6.13, 8.888, 4.489], [9.887, 2.351, 2.431]], "N": [[6.977, 5.681, 9.184], [1.952, 3.881, 8.18], [8.641, 6.949, 7.055], [5.002, 0.716, 8.451], [3.962, 8.687, 7.66], [0.124, 0.961, 4.048], [8.3, 7.531, 0.103], [8.305, 3.061, 5.476], [4.821, 3.695, 8.777], [4.082, 5.968, 8.191], [1.0, 6.253, 1.996], [9.725, 9.929, 9.922], [6.483, 4.988, 6.64]], "O": [[6.746, 2.452, 7.558], [5.227, 8.595, 3.041], [1.313, 1.326, 1.861], [2.88, 4.847, 0.505], [9.831, 8.264, 4.735], [1.466, 6.623, 4.578], [2.713, 4.5, 5.582], [6.02, 6.551, 1.664], [1.917, 9.079, 3.111], [5.516, 2.809, 5.207], [1.721, 7.075, 7.163], [5.724, 1.414, 2.766], [2.992, 9.683, 0.164], [1.399, 1.18, 8.779], [7.637, 9.776, 4.281], [9.308, 2.538, 8.866], [9.851, 4.058, 3.437], [8.318, 5.382, 1.718], [8.17, 5.735, 4.687], [5.16, 0.08, 5.429], [8.238, 2.115, 2.123], [7.338, 9.853, 1.292], [0.308, 3.708, 1.112], [6.441, 7.552, 5.505], [9.722, 5.453, 9.024], [3.815, 6.859, 5.587], [3.467, 7.246, 1.496], [9.391, 0.591, 7.093], [3.223, 1.186, 6.55], [6.396, 2.075, 0.275], [0.998, 2.595, 6.247], [3.31, 5.357, 3.194], [0.178, 4.994, 5.993], [3.075, 1.389, 3.862], [5.251, 8.58, 0.248], [9.378, 8.747, 2.387]], "Si": [[1.473, 4.151, 6.518], [6.714, 3.305, 6.149], [3.378, 4.608, 8.978], [5.739, 2.222, 8.826], [8.511, 6.48, 8.681], [3.358, 7.169, 7.168], [7.363, 6.376, 6.022], [9.697, 1.001, 8.616], [9.05, 4.415, 4.869], [2.669, 5.885, 1.76], [7.309, 6.265, 0.759], [8.648, 9.023, 0.829], [9.142, 9.508, 3.898], [6.888, 1.378, 1.675], [9.866, 5.039, 1.987], [4.266, 9.374, 9.263], [2.909, 5.857, 4.688], [4.976, 7.819, 1.677], [4.399, 0.16, 6.907], [5.684, 5.153, 8.175], [1.78, 0.628, 3.359]]}}, "structure_relaxed_by_dft": {"cubic_cell_side_angstrom": 10.017, "positions_angstrom": {"Al": [[1.458, 0.329, 0.355], [0.869, 7.692, 3.237], [2.19, 2.039, 7.533], [9.528, 1.693, 5.748], [0.296, 7.06, 6.1], [0.263, 3.877, 9.324], [4.797, 1.568, 4.226], [6.12, 8.884, 4.481], [9.872, 2.328, 2.432]], "N": [[6.994, 5.679, 9.182], [1.964, 3.885, 8.187], [8.641, 6.935, 7.049], [4.954, 0.735, 8.45], [3.934, 8.687, 7.655], [0.129, 0.964, 4.064], [8.326, 7.524, 0.104], [8.294, 3.047, 5.473], [4.837, 3.701, 8.79], [4.101, 5.971, 8.191], [1.0, 6.258, 1.995], [9.716, 9.943, 9.929], [6.481, 4.986, 6.639]], "O": [[6.741, 2.438, 7.568], [5.21, 8.597, 3.03], [1.305, 1.315, 1.867], [2.889, 4.847, 0.515], [9.835, 8.289, 4.735], [1.462, 6.626, 4.583], [2.709, 4.526, 5.599], [6.042, 6.572, 1.667], [1.939, 9.076, 3.13], [5.503, 2.81, 5.22], [1.72, 7.034, 7.176], [5.714, 1.4, 2.759], [2.981, 9.652, 0.161], [1.395, 1.222, 8.805], [7.632, 9.783, 4.263], [9.278, 2.557, 8.855], [9.841, 4.055, 3.428], [8.326, 5.376, 1.711], [8.169, 5.733, 4.674], [5.151, 0.082, 5.42], [8.24, 2.076, 2.12], [7.33, 9.826, 1.289], [0.315, 3.697, 1.112], [6.448, 7.546, 5.49], [9.743, 5.466, 9.047], [3.812, 6.866, 5.588], [3.485, 7.239, 1.478], [9.4, 0.592, 7.1], [3.205, 1.169, 6.529], [6.402, 2.048, 0.268], [1.008, 2.614, 6.268], [3.31, 5.375, 3.203], [0.161, 4.993, 5.989], [3.071, 1.425, 3.85], [5.261, 8.567, 0.222], [9.391, 8.761, 2.389]], "Si": [[1.464, 4.18, 6.531], [6.705, 3.297, 6.166], [3.394, 4.619, 8.982], [5.731, 2.21, 8.833], [8.526, 6.477, 8.677], [3.36, 7.159, 7.17], [7.364, 6.37, 6.012], [9.701, 1.02, 8.624], [9.036, 4.4, 4.864], [2.673, 5.89, 1.759], [7.315, 6.268, 0.754], [8.648, 9.013, 0.826], [9.135, 9.522, 3.896], [6.88, 1.351, 1.666], [9.872, 5.036, 1.966], [4.266, 9.368, 9.252], [2.909, 5.871, 4.691], [4.992, 7.828, 1.657], [4.389, 0.148, 6.898], [5.701, 5.144, 8.183], [1.791, 0.631, 3.364]]}}, "run_times": ["a learned potential's quench at 7 K/ps in LAMMPS, 4 melts to a run, 4 runs (400 to 403 atoms): 3,716 to 5,460 s each on 4 vCPUs (AMD EPYC).", "a learned potential's quench of 6 small cells in LAMMPS (79 atoms): 296 s on 4 vCPUs (Intel Xeon).", "r²SCAN relaxation, 6 runs (79 atoms): 13 to 44 s each on 16 vCPUs (AMD EPYC, Intel Xeon).", "r²SCAN single point, 6 runs (79 atoms): 6 to 12 s each on 16 vCPUs (AMD EPYC, Intel Xeon).", "HSE06 single point, 6 runs (79 atoms): 11 to 38 s each on 16 vCPUs (AMD EPYC, Intel Xeon)."]}